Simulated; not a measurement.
{"series": "On the (10-14) face of a dichloride of the CdCl₂ type, a metal atom takes 2 NMe₃", "what_changes": "the compound", "about": "These values are gathered from the members' own records, and the series may have further members that aren't given here. A pair of members is compared in the methods that have both. The methods disagree on it if two put it in opposite orders, each by more than any stated margin, and it's otherwise too close to tell if one is within that margin. Signs are counted likewise. A percentage is null where the mean size is within the margin. Agreement between methods doesn't show that they're right.", "quantities": [{"quantity": "the energy to take up the last ligand, in eV", "methods_and_checks": ["A model of a step in thermal atomic layer etching. Materials and reagents are varied systematically, so this pair needn't be a known or workable etch. Each value is the energy of its equation's right side less the left, so a large positive one is a very unfavourable step. What isn't in square brackets is a gas. Each gas is the one written molecule, though some would condense or form dimers, as those of Al and Ga do strongly. Plane-wave PAW DFT, with no zero-point terms. Learned potentials proposed the structures, r²SCAN+rVV10 converged them, and any other method is a single point on those. RPBE has no dispersion term, so can put a state that dispersion binds, as it does a large adsorbed molecule, far too high. This sort of step hasn't been checked against measurements on surfaces. With two or more ligands on the atom, one search alone can miss a far lower form. "], "members": [{"member": "CoCl₂", "note": "[Co with 1 NMe₃] + NMe₃ → [Co with 2 NMe₃]. With 2 NMe₃, a form with a ligand on a neighbouring atom may lie lower. With 2 NMe₃, 2 of the surface's own Cl have gone to new sites, and that state's energy includes this, on which the methods can differ much. NMe₃ is trimethylamine. HSE06-D3(BJ) is less sure here.", "r²SCAN+rVV10": -0.36, "HSE06-D3(BJ)": -0.24, "rev-vdW-DF2": -0.41, "RPBE": 0.55, "ωB97M-V": -0.3}, {"member": "MgCl₂", "note": "[Mg with 1 NMe₃] + NMe₃ → [Mg with 2 NMe₃]. With 2 NMe₃, 1 of the surface's own Cl has gone to a new site, and that state's energy includes this, on which the methods can differ much. NMe₃ is trimethylamine. By a learned potential, the surface with 2 NMe₃ on its Mg atom is metastable by about 0.7 eV.", "r²SCAN+rVV10": -0.21, "HSE06-D3(BJ)": -0.2, "rev-vdW-DF2": -0.16, "RPBE": 0.69, "ωB97M-V": -0.3}, {"member": "MnCl₂", "note": "[Mn with 1 NMe₃] + NMe₃ → [Mn with 2 NMe₃]. With 2 NMe₃, 1 of the surface's own Cl has gone to a new site, and that state's energy includes this, on which the methods can differ much. NMe₃ is trimethylamine. By a learned potential, the surface with 2 NMe₃ on its Mn atom is metastable by about 0.7 eV.", "r²SCAN+rVV10": -0.38, "HSE06-D3(BJ)": -0.33, "rev-vdW-DF2": -0.37, "RPBE": 0.47, "ωB97M-V": -0.4}, {"member": "NiCl₂", "note": "[Ni with 1 NMe₃] + NMe₃ → [Ni with 2 NMe₃]. With 2 NMe₃, a form with a ligand on a neighbouring atom may lie lower. With 2 NMe₃, 1 of the surface's own Cl has gone to a new site, and that state's energy includes this, on which the methods can differ much. NMe₃ is trimethylamine. HSE06-D3(BJ) is less sure here.", "r²SCAN+rVV10": 0.16, "HSE06-D3(BJ)": 0.13, "rev-vdW-DF2": 0.23, "RPBE": 1.24, "ωB97M-V": 0.02}], "agreement": {"margin": 0.03, "all methods but RPBE": {"on_each_member's_sign": {"agree": 3, "disagree": 0, "too_close_to_tell": 1}, "on_each_pair's_order": {"agree": 4, "disagree": 1, "too_close_to_tell": 1}}, "all methods": {"on_each_member's_sign": {"agree": 0, "disagree": 3, "too_close_to_tell": 1}, "on_each_pair's_order": {"agree": 4, "disagree": 1, "too_close_to_tell": 1}}, "HSE06-D3(BJ) against r²SCAN+rVV10": {"on_each_member's_sign": {"agree": 4, "disagree": 0}, "on_each_pair's_order": {"agree": 5, "disagree": 0, "too_close_to_tell": 1}, "mean_difference": 0.0375, "mean_absolute_difference_as_percent_of_the_mean_size": 18.9, "mean_absolute_difference_in_changes_between_members_as_percent_of_their_mean_size": 27.7}, "rev-vdW-DF2 against r²SCAN+rVV10": {"on_each_member's_sign": {"agree": 4, "disagree": 0}, "on_each_pair's_order": {"agree": 5, "disagree": 0, "too_close_to_tell": 1}, "mean_difference": 0.02, "mean_absolute_difference_as_percent_of_the_mean_size": 16.2, "mean_absolute_difference_in_changes_between_members_as_percent_of_their_mean_size": 22.6}, "ωB97M-V against r²SCAN+rVV10": {"on_each_member's_sign": {"agree": 3, "disagree": 0, "too_close_to_tell": 1}, "on_each_pair's_order": {"agree": 4, "disagree": 0, "too_close_to_tell": 2}, "mean_difference": -0.0475, "mean_absolute_difference_as_percent_of_the_mean_size": 27.9, "mean_absolute_difference_in_changes_between_members_as_percent_of_their_mean_size": 37.9}, "RPBE against r²SCAN+rVV10": {"on_each_member's_sign": {"agree": 1, "disagree": 3}, "on_each_pair's_order": {"agree": 5, "disagree": 0, "too_close_to_tell": 1}, "mean_difference": 0.935, "mean_absolute_difference_as_percent_of_the_mean_size": 336.9, "mean_absolute_difference_in_changes_between_members_as_percent_of_their_mean_size": 39.5}}}, {"quantity": "the energy for the atom to leave with its ligands, in eV", "methods_and_checks": ["A model of a step in thermal atomic layer etching. Materials and reagents are varied systematically, so this pair needn't be a known or workable etch. Each value is the energy of its equation's right side less the left, so a large positive one is a very unfavourable step. What isn't in square brackets is a gas. Each gas is the one written molecule, though some would condense or form dimers, as those of Al and Ga do strongly. Plane-wave PAW DFT, with no zero-point terms. Learned potentials proposed the structures, r²SCAN+rVV10 converged them, and any other method is a single point on those. RPBE has no dispersion term, so can put a state that dispersion binds, as it does a large adsorbed molecule, far too high. This sort of step hasn't been checked against measurements on surfaces. With two or more ligands on the atom, one search alone can miss a far lower form. "], "members": [{"member": "CoCl₂", "note": "[Co with 2 NMe₃] → [vacancy] + CoCl₂(NMe₃)₂. With 2 NMe₃, a form with a ligand on a neighbouring atom may lie lower. With 2 NMe₃, 2 of the surface's own Cl have gone to new sites, and that state's energy includes this, on which the methods can differ much. HSE06-D3(BJ) is less sure here.", "r²SCAN+rVV10": 1.62, "HSE06-D3(BJ)": 1.75, "rev-vdW-DF2": 1.17, "RPBE": -0.89, "ωB97M-V": 1.94}, {"member": "MgCl₂", "note": "[Mg with 2 NMe₃] → [vacancy] + MgCl₂(NMe₃)₂. With 2 NMe₃, 1 of the surface's own Cl has gone to a new site, and that state's energy includes this, on which the methods can differ much. By a learned potential, the surface with 2 NMe₃ on its Mg atom is metastable by about 0.7 eV.", "r²SCAN+rVV10": 2.04, "HSE06-D3(BJ)": 2.18, "rev-vdW-DF2": 1.85, "RPBE": 0.0, "ωB97M-V": 2.22}, {"member": "MnCl₂", "note": "[Mn with 2 NMe₃] → [vacancy] + MnCl₂(NMe₃)₂. With 2 NMe₃, 1 of the surface's own Cl has gone to a new site, and that state's energy includes this, on which the methods can differ much. By a learned potential, the surface with 2 NMe₃ on its Mn atom is metastable by about 0.7 eV.", "r²SCAN+rVV10": 2.01, "HSE06-D3(BJ)": 2.21, "rev-vdW-DF2": 1.64, "RPBE": -0.28, "ωB97M-V": 2.3}, {"member": "NiCl₂", "note": "[Ni with 2 NMe₃] → [vacancy] + NiCl₂(NMe₃)₂. With 2 NMe₃, a form with a ligand on a neighbouring atom may lie lower. With 2 NMe₃, 1 of the surface's own Cl has gone to a new site, and that state's energy includes this, on which the methods can differ much. HSE06-D3(BJ) is less sure here.", "r²SCAN+rVV10": 1.84, "HSE06-D3(BJ)": 1.78, "rev-vdW-DF2": 1.54, "RPBE": -0.72, "ωB97M-V": 2.06}], "agreement": {"margin": 0.03, "all methods but RPBE": {"on_each_member's_sign": {"agree": 4, "disagree": 0}, "on_each_pair's_order": {"agree": 4, "disagree": 1, "too_close_to_tell": 1}}, "all methods": {"on_each_member's_sign": {"agree": 0, "disagree": 3, "too_close_to_tell": 1}, "on_each_pair's_order": {"agree": 4, "disagree": 1, "too_close_to_tell": 1}}, "HSE06-D3(BJ) against r²SCAN+rVV10": {"on_each_member's_sign": {"agree": 4, "disagree": 0}, "on_each_pair's_order": {"agree": 4, "disagree": 0, "too_close_to_tell": 2}, "mean_difference": 0.103, "mean_absolute_difference_as_percent_of_the_mean_size": 7.1, "mean_absolute_difference_in_changes_between_members_as_percent_of_their_mean_size": 55.2}, "rev-vdW-DF2 against r²SCAN+rVV10": {"on_each_member's_sign": {"agree": 4, "disagree": 0}, "on_each_pair's_order": {"agree": 5, "disagree": 0, "too_close_to_tell": 1}, "mean_difference": -0.328, "mean_absolute_difference_as_percent_of_the_mean_size": 17.4, "mean_absolute_difference_in_changes_between_members_as_percent_of_their_mean_size": 59.4}, "ωB97M-V against r²SCAN+rVV10": {"on_each_member's_sign": {"agree": 4, "disagree": 0}, "on_each_pair's_order": {"agree": 5, "disagree": 0, "too_close_to_tell": 1}, "mean_difference": 0.253, "mean_absolute_difference_as_percent_of_the_mean_size": 13.4, "mean_absolute_difference_in_changes_between_members_as_percent_of_their_mean_size": 34.3}, "RPBE against r²SCAN+rVV10": {"on_each_member's_sign": {"agree": 0, "disagree": 3, "too_close_to_tell": 1}, "on_each_pair's_order": {"agree": 5, "disagree": 0, "too_close_to_tell": 1}, "mean_difference": -2.35, "mean_absolute_difference_as_percent_of_the_mean_size": 125.2, "mean_absolute_difference_in_changes_between_members_as_percent_of_their_mean_size": 124.5}}}, {"quantity": "the energy of the whole removal from this site, in eV", "methods_and_checks": ["A model of a step in thermal atomic layer etching. Materials and reagents are varied systematically, so this pair needn't be a known or workable etch. Each value is the energy of its equation's right side less the left, so a large positive one is a very unfavourable step. What isn't in square brackets is a gas. Each gas is the one written molecule, though some would condense or form dimers, as those of Al and Ga do strongly. Plane-wave PAW DFT, with no zero-point terms. Learned potentials proposed the structures, r²SCAN+rVV10 converged them, and any other method is a single point on those. RPBE has no dispersion term, so can put a state that dispersion binds, as it does a large adsorbed molecule, far too high. This sort of step hasn't been checked against measurements on surfaces. With two or more ligands on the atom, one search alone can miss a far lower form. "], "members": [{"member": "CoCl₂", "note": "[surface] + 2 NMe₃ → [vacancy] + CoCl₂(NMe₃)₂. HSE06-D3(BJ) is less sure here.", "r²SCAN+rVV10": 0.09, "HSE06-D3(BJ)": 0.41, "rev-vdW-DF2": -0.28, "RPBE": -0.54, "ωB97M-V": 0.4}, {"member": "MgCl₂", "note": "[surface] + 2 NMe₃ → [vacancy] + MgCl₂(NMe₃)₂.", "r²SCAN+rVV10": 0.7, "HSE06-D3(BJ)": 0.86, "rev-vdW-DF2": 0.65, "RPBE": 0.34, "ωB97M-V": 0.72}, {"member": "MnCl₂", "note": "[surface] + 2 NMe₃ → [vacancy] + MnCl₂(NMe₃)₂.", "r²SCAN+rVV10": 0.48, "HSE06-D3(BJ)": 0.76, "rev-vdW-DF2": 0.23, "RPBE": -0.12, "ωB97M-V": 0.67}, {"member": "NiCl₂", "note": "[surface] + 2 NMe₃ → [vacancy] + NiCl₂(NMe₃)₂.", "r²SCAN+rVV10": 0.71, "HSE06-D3(BJ)": 0.74, "rev-vdW-DF2": 0.6, "RPBE": 0.24, "ωB97M-V": 0.75}], "agreement": {"margin": 0.03, "all methods but RPBE": {"on_each_member's_sign": {"agree": 3, "disagree": 1}, "on_each_pair's_order": {"agree": 4, "disagree": 0, "too_close_to_tell": 2}}, "all methods": {"on_each_member's_sign": {"agree": 2, "disagree": 2}, "on_each_pair's_order": {"agree": 4, "disagree": 0, "too_close_to_tell": 2}}, "HSE06-D3(BJ) against r²SCAN+rVV10": {"on_each_member's_sign": {"agree": 4, "disagree": 0}, "on_each_pair's_order": {"agree": 4, "disagree": 0, "too_close_to_tell": 2}, "mean_difference": 0.198, "mean_absolute_difference_as_percent_of_the_mean_size": 39.9, "mean_absolute_difference_in_changes_between_members_as_percent_of_their_mean_size": 47.6}, "rev-vdW-DF2 against r²SCAN+rVV10": {"on_each_member's_sign": {"agree": 3, "disagree": 1}, "on_each_pair's_order": {"agree": 5, "disagree": 0, "too_close_to_tell": 1}, "mean_difference": -0.195, "mean_absolute_difference_as_percent_of_the_mean_size": 39.4, "mean_absolute_difference_in_changes_between_members_as_percent_of_their_mean_size": 52.9}, "ωB97M-V against r²SCAN+rVV10": {"on_each_member's_sign": {"agree": 4, "disagree": 0}, "on_each_pair's_order": {"agree": 5, "disagree": 0, "too_close_to_tell": 1}, "mean_difference": 0.14, "mean_absolute_difference_as_percent_of_the_mean_size": 28.3, "mean_absolute_difference_in_changes_between_members_as_percent_of_their_mean_size": 49.0}, "RPBE against r²SCAN+rVV10": {"on_each_member's_sign": {"agree": 2, "disagree": 2}, "on_each_pair's_order": {"agree": 5, "disagree": 0, "too_close_to_tell": 1}, "mean_difference": -0.515, "mean_absolute_difference_as_percent_of_the_mean_size": 104.0, "mean_absolute_difference_in_changes_between_members_as_percent_of_their_mean_size": 45.2}}}, {"quantity": "the energy of the whole removal from the bulk crystal, in eV", "methods_and_checks": ["A model of a step in thermal atomic layer etching. Materials and reagents are varied systematically, so this pair needn't be a known or workable etch. Each value is the energy of its equation's right side less the left, so a large positive one is a very unfavourable step. What isn't in square brackets is a gas. Each gas is the one written molecule, though some would condense or form dimers, as those of Al and Ga do strongly. Plane-wave PAW DFT, with no zero-point terms. Learned potentials proposed the structures, r²SCAN+rVV10 converged them, and any other method is a single point on those. RPBE has no dispersion term, so can put a state that dispersion binds, as it does a large adsorbed molecule, far too high. This sort of step hasn't been checked against measurements on surfaces. With two or more ligands on the atom, one search alone can miss a far lower form. "], "members": [{"member": "CoCl₂", "note": "[Co's share of the crystal] + 2 NMe₃ → CoCl₂(NMe₃)₂.", "r²SCAN+rVV10": -0.46, "HSE06-D3(BJ)": -0.26, "rev-vdW-DF2": -0.51, "RPBE": -0.65, "ωB97M-V": -0.33}, {"member": "MgCl₂", "note": "[Mg's share of the crystal] + 2 NMe₃ → MgCl₂(NMe₃)₂.", "r²SCAN+rVV10": 0.02, "HSE06-D3(BJ)": 0.16, "rev-vdW-DF2": 0.0, "RPBE": -0.11, "ωB97M-V": 0.03}, {"member": "MnCl₂", "note": "[Mn's share of the crystal] + 2 NMe₃ → MnCl₂(NMe₃)₂.", "r²SCAN+rVV10": -0.04, "HSE06-D3(BJ)": 0.16, "rev-vdW-DF2": -0.18, "RPBE": -0.33, "ωB97M-V": 0.05}, {"member": "NiCl₂", "note": "[Ni's share of the crystal] + 2 NMe₃ → NiCl₂(NMe₃)₂.", "r²SCAN+rVV10": -0.1, "HSE06-D3(BJ)": 0.0, "rev-vdW-DF2": -0.11, "RPBE": -0.26, "ωB97M-V": -0.09}], "agreement": {"margin": 0.03, "all methods but RPBE": {"on_each_member's_sign": {"agree": 1, "disagree": 1, "too_close_to_tell": 2}, "on_each_pair's_order": {"agree": 4, "disagree": 1, "too_close_to_tell": 1}}, "all methods": {"on_each_member's_sign": {"agree": 1, "disagree": 2, "too_close_to_tell": 1}, "on_each_pair's_order": {"agree": 4, "disagree": 1, "too_close_to_tell": 1}}, "HSE06-D3(BJ) against r²SCAN+rVV10": {"on_each_member's_sign": {"agree": 1, "disagree": 1, "too_close_to_tell": 2}, "on_each_pair's_order": {"agree": 5, "disagree": 0, "too_close_to_tell": 1}, "mean_difference": 0.16, "mean_absolute_difference_as_percent_of_the_mean_size": 103.2, "mean_absolute_difference_in_changes_between_members_as_percent_of_their_mean_size": 24.0}, "rev-vdW-DF2 against r²SCAN+rVV10": {"on_each_member's_sign": {"agree": 3, "disagree": 0, "too_close_to_tell": 1}, "on_each_pair's_order": {"agree": 5, "disagree": 1}, "mean_difference": -0.055, "mean_absolute_difference_as_percent_of_the_mean_size": 35.5, "mean_absolute_difference_in_changes_between_members_as_percent_of_their_mean_size": 28.0}, "ωB97M-V against r²SCAN+rVV10": {"on_each_member's_sign": {"agree": 2, "disagree": 1, "too_close_to_tell": 1}, "on_each_pair's_order": {"agree": 5, "disagree": 0, "too_close_to_tell": 1}, "mean_difference": 0.06, "mean_absolute_difference_as_percent_of_the_mean_size": 38.7, "mean_absolute_difference_in_changes_between_members_as_percent_of_their_mean_size": 29.3}, "RPBE against r²SCAN+rVV10": {"on_each_member's_sign": {"agree": 3, "disagree": 0, "too_close_to_tell": 1}, "on_each_pair's_order": {"agree": 5, "disagree": 1}, "mean_difference": -0.193, "mean_absolute_difference_as_percent_of_the_mean_size": 124.2, "mean_absolute_difference_in_changes_between_members_as_percent_of_their_mean_size": 34.0}}}]}